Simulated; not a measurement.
{"formula": "RhPtAl2", "space_group": "P4/mmm", "property": "plasma frequency and Fermi velocity", "method": {"name": "r²SCAN", "program": "The DFT code and BoltzTraP2 26.3.1", "known_error": "In our tests on 28 metals, its plasma frequencies missed the measured ones by 13% in the median and were mostly too high, most of all in the magnets Fe and FeSn, at 1.7 and 2.6 times the measured."}, "notes": ["BoltzTraP2 interpolated the bands from 792 irreducible k-points. The sums over the Fermi surface are at 300 K, without spin–orbit coupling. The plasma frequency is Drude's, unscreened. All electrons are taken to have one mean free path λ, which isn't calculated. Correlations that make electrons heavier are left out."], "structure": {"cell": {"a": 3.095, "c": 5.77}, "sites": [["Pt", "1a", 0, 0, 0], ["Rh", "1b", 0, 0, 0.5], ["Al", "2h", 0.5, 0.5, 0.2562]], "relaxed_in": "r²SCAN", "starting_structure": "a guess, made by putting other elements into a structure that a learned potential had relaxed, and scaling its cell"}, "values": {"plasma_frequency_eV": 6.4, "rms_fermi_velocity_1e5_m_per_s": 7.51, "resistivity_times_mean_free_path_1e-16_ohm_m2": 9.96, "lowest_plasma_frequency_eV": 4.29, "highest_plasma_frequency_eV": 7.22, "resistivity_times_mean_free_path_along_best_axis_1e-16_ohm_m2": 7.7, "resistivity_times_mean_free_path_along_worst_axis_1e-16_ohm_m2": 24.2}, "ground_state": {"method": "r²SCAN", "program": "dft", "energy_above_hull_meV_per_atom": 72, "magnetic_order": "none"}, "notes_on_the_results": {"notes": ["The plasma frequency is 7.22 eV in the ab plane and 4.29 along c, with a root mean square of 6.40. On their own k-mesh, these sums have 0.38 states per eV and atom at the Fermi level.", "The resistivity times λ is 7.70 × 10⁻¹⁶ Ω m² in the ab plane and 24.2 along c, with a harmonic mean of 9.96."]}, "run_times": {"this_property": ["r²SCAN single point with band energies, 5 runs (4 atoms, 810 k-points): from 9 s (bands at 135 k-points) to 12 s (bands at 792 k-points) on 4 vCPUs (AMD EPYC), summing to 48 s.", "BoltzTraP2, band interpolation and Boltzmann transport, 3 runs (4 atoms): from 7 s (3 bands, 135 irreducible k-points) to 10 s (4 bands, 792 irreducible k-points) on 4 vCPUs (AMD EPYC), summing to 24 s.", "Together these used 4.8 vCPU-minutes."]}}